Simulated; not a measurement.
{"material": "I4/mcm TiSb₂(110) on P6₃mc InN(11-20)", "family": "metals on semiconductors and insulators", "design": {"substrate": "InN", "film": "TiSb2", "fit": 1}, "method": "One abrupt interface between two stoichiometric slabs in vacuum, at 0 K, with the film strained to the substrate. Indices are on the axes of each space group's standard setting. Each crystal was relaxed beforehand in r²SCAN+rVV10 in VASP. The learned potential PET-MAD ranked its faces and endings, and with D3 chose the arrangement, and but for magnetic metals and some other magnets set the film's thinning and inner displacements and each slab's far face, which DFT holds as they are. r²SCAN+rVV10 in our DFT code (PAW, 480 eV, dipole correction) relaxed up to 6 Å on each side of the interface, and the same atoms of each slab alone, for up to three pairs of endings. The values are those of the pair with the highest work of separation less the cost of its two cuts, which is the potential's less what the bare slabs gain in DFT. Band edges are those of the unstrained bulk crystals in HSE06, plus any spin–orbit shift from r²SCAN in VASP, lined up by the atoms' potentials in each slab's middle, and followed to the interface along any field there.", "check_against_measurements": {"summary": "The barriers were compared with published measurements on 249 pairs, whatever face was measured and with a pair's two barriers related by its measured gap, and were 0.45 eV off for electrons and 0.53 for holes (root mean square), with the largest misses on wide gaps. Their differences between two substrates under one metal beat predicting none, though for electrons only narrowly without the gaps of over 5 eV, but those between two metals on one substrate didn't: they were 0.44 eV off against 0.38, though 70% of those measured at 0.2 eV or more had the right sign. The works were compared with those of 62 pairs, mostly from liquid drops on ceramics or glass and then raised by 28% (the median by which the solid metals' calculated surface energies exceed their liquids' measured surface tensions), and were 0.76 J/m² too high on average, most of all on nitrides, SiC and diamond, and their differences were worse than predicting none (1.04 against 0.54 J/m²). The dipole is unchecked. Where two metals' barriers were calculated to differ by 0.65 eV or more, the measured difference was typically a third of that, so a ranking of metals is the calculation's, and may not hold in real contacts. The 25 electron barriers that were calculated at 0.6 eV or less, with 1.5 eV or more for holes, were 0.5 eV too low on average. About a fifth of the library was added after this comparison: most of its magnets, ordered alloys and semimetals, every crystal of over 24 atoms, and those with Pr, Nd or a noble gas. Eleven electron barriers with those metals, seven of them Cr's, were then 0.77 eV off, or 0.43 without Cr on BN, which was 2.2 eV too low. Three more were stopped unfinished.", "properties": {"electron barrier": {"bar": "missed, with an error in a change of substrate of 0.63 eV, against a bar of 0.40 and 1.31 for predicting no change", "least_change_taken_as_resolved": "0.65 eV"}, "hole barrier": {"bar": "missed, with an error in a change of substrate of 0.80 eV, against a bar of 0.40 and 1.71 for predicting no change", "least_change_taken_as_resolved": "0.8 eV"}}, "failed": {"a barrier's change between two metals on one substrate": "an error of 0.44 eV, against a bar of 0.40 and 0.38 for predicting no change", "work of separation": "an error in a change of 1.04 J/m², against a bar of 0.45 and 0.54 for predicting no change"}}, "known_limit": "Against measurements of liquid metals on crystals with a gap, this method's works of separation did worse than predicting no change. They are those of ideal, clean faces, and can be many times the measured ones, above all on diamond, SiC and nitrides.", "warnings": ["Nothing tests how far the two crystals would react in time, or whether this interface could be grown. Other faces, endings or oxygen contents can give very different values."], "caution": "Some of these results are doubtful; see the notes after them.", "substrate": {"formula": "InN", "space_group": "P6_3mc", "lattice_lengths_A": [3.54, 3.54, 5.723], "face": "(11-20)", "cells_in_the_ending": 1, "outer_planes_before_relaxing": "In₂N₂, In₂N₂ at 1.8 Å", "on_the_relaxed_bare_face": "each element's outermost atom lies at a depth of 0.0 Å for N and 0.2 Å for In", "hse06_gap_eV": 0.68, "r2scan_rvv10_gap_without_spin_orbit_coupling_eV": 0.04, "spin_orbit_coupling_included": true, "bare_ionisation_energy_eV": 5.96, "bare_electron_affinity_eV": 5.27}, "film": {"formula": "TiSb2", "space_group": "I4/mcm", "lattice_lengths_A": [6.677, 6.677, 5.785], "face": "(110)", "cells_in_the_ending": 1, "outer_planes_before_relaxing": "Sb, Ti₂ at 0.9 Å, Sb at 1.9 Å", "on_the_relaxed_bare_face": "each element's outermost atom lies at a depth of 0.0 Å for Sb and 1.2 Å for Ti", "note": "The lattice lengths are the unstrained crystal's, and the bare levels the strained film's.", "bare_work_function_eV": 4.88}, "fit": "4 cells of TiSb₂(110) on 3 of InN(11-20), with [001] along [0001], in 105.3 Å² and 228 atoms; the film is strained by −1.1% and −2.6% in the plane and +1.1% along its normal", "values": {"electron_barrier_eV": -0.87, "hole_barrier_eV": 1.55, "work_of_separation_J_per_m2": 1.82, "shortest_distance_across_A": 1.79, "interface_dipole_eV": 0.48}, "standard_errors": {"electron_barrier_eV": 0.87, "hole_barrier_eV": 0.87, "interface_dipole_eV": 0.87}, "definitions": {"electron_barrier_eV": "The substrate's conduction edge less the Fermi level.", "hole_barrier_eV": "The Fermi level less the substrate's valence edge.", "work_of_separation_J_per_m2": "The energy to part the interface into two relaxed slabs, with the film still strained.", "shortest_distance_across_A": "The shortest distance between an atom of the substrate and one of the film.", "interface_dipole_eV": "How far joining raises the film's levels against the substrate's, from where a common vacuum level puts them.", "standard_errors": "Rough allowances for tied endings, a field in a slab, charge in r²SCAN's bands or a semimetal's gap on the k-mesh. They aren't statistical, and leave out the method's own error."}, "search": ["the learned potential PET-MAD, with D3's dispersion, relaxed 32 placings of 2 pairs of endings, and has a work of separation of 1.74 J/m² for this one", "InN ends, before relaxing and in one cell of its face, in In₂N₂, In₂N₂ at 1.8 Å", "TiSb₂ ends, before relaxing and in one cell of its face, in Sb, Ti₂ at 0.9 Å, Sb at 1.9 Å"], "other_endings": ["in the same DFT with TiSb₂ ending in Sb₂, Sb at 1.4 Å, Ti₂ at 2.4 Å, which ranks 0.86 J/m² behind: electron barrier −0.80 eV, hole barrier 1.48 eV, dipole +0.51 eV and work of separation 1.02 J/m², with a bare work function of 4.99 eV for TiSb₂ and Sb–N nearest across (its joined cell's furthest atom, of In, moved 0.37 Å; less sure, for charge in r²SCAN's own bands and a negative barrier)"], "bonding": "shortest distance across 1.79 Å (Ti–N, the film's atom first); contacts within 1.17 times their covalent radii and 0.7 Å of both atoms' shortest: Ti–N 3.8 per nm² at 1.79–1.99 Å, Sb–N 1.9 per nm² at 2.08 Å, Sb–In 1.9 per nm² at 2.73 Å, Ti–In 3.8 per nm² at 2.85–3.11 Å", "structure": {"cell_A": [[5.723, 0.0, 0.0], [0.0, 18.397, 0.0], [0.0, 0.0, 50.4]], "symbols": "In In N N In In N N In In N N In In N N In In N N In In N N In In N N In In N N In In N N In In N N In In N N In In N N In In N N In In N N In In N N In In N N In In N N In In N N In In N N In In N N In In N N In In N N In In N N In In N N In In N N In In N N In In N N In In N N In In N N In In N N In In N N In In N N In In N N In In N N In In N N In In N N In In N N In In N N In In N N Sb Sb Sb Ti Ti Sb Sb Sb Sb Ti Ti Sb Sb Sb Sb Ti Ti Sb Sb Sb Sb Ti Ti Sb Sb Sb Sb Ti Ti Sb Sb Sb Sb Ti Ti Sb Sb Sb Sb Ti Ti Sb Sb Sb Sb Ti Ti Sb Sb Sb Sb Ti Ti Sb Sb Sb Sb Ti Ti Sb Sb Sb Sb Ti Ti Sb Sb Sb Sb Ti Ti Sb", "substrate_atoms": 156, "positions_from_the_learned_potential_A": [[5.6, 3.88, 7.53], [2.74, 2.25, 7.53], [3.57, 4.13, 7.28], [0.71, 2.0, 7.28], [0.01, 0.99, 9.03], [2.87, 5.14, 9.03], [3.57, 1.03, 9.08], [0.71, 5.1, 9.08], [0.0, 4.08, 10.87], [2.87, 2.05, 10.87], [3.56, 4.1, 10.83], [0.7, 2.03, 10.83], [0.01, 1.02, 12.61], [2.87, 5.11, 12.61], [3.57, 1.02, 12.61], [0.7, 5.11, 12.61], [0.01, 4.09, 14.38], [2.87, 2.04, 14.38], [3.57, 4.09, 14.38], [0.7, 2.04, 14.38], [0.01, 1.02, 16.15], [2.87, 5.11, 16.15], [3.57, 1.02, 16.15], [0.7, 5.11, 16.15], [0.01, 4.09, 17.92], [2.87, 2.04, 17.92], [3.57, 4.09, 17.92], [0.7, 2.04, 17.92], [0.01, 1.02, 19.69], [2.87, 5.11, 19.69], [3.57, 1.02, 19.69], [0.7, 5.11, 19.69], [0.01, 4.09, 21.46], [2.87, 2.04, 21.46], [3.57, 4.09, 21.46], [0.7, 2.04, 21.46], [0.01, 1.02, 23.23], [2.87, 5.11, 23.23], [3.57, 1.02, 23.23], [0.7, 5.11, 23.23], [5.72, 4.11, 25.0], [2.88, 2.03, 24.99], [3.55, 4.07, 25.0], [0.71, 2.07, 25.0], [0.04, 1.1, 26.76], [2.8, 5.07, 26.74], [3.6, 0.9, 26.72], [0.65, 5.15, 26.8], [5.66, 4.39, 28.69], [3.11, 1.66, 28.62], [3.55, 3.88, 28.37], [0.7, 2.14, 28.55], [5.6, 10.01, 7.53], [2.74, 8.38, 7.53], [3.57, 10.26, 7.28], [0.71, 8.13, 7.28], [0.01, 7.13, 9.03], [2.87, 11.27, 9.03], [3.57, 7.16, 9.08], [0.71, 11.23, 9.08], [0.0, 10.21, 10.87], [2.87, 8.19, 10.87], [3.56, 10.23, 10.83], [0.7, 8.16, 10.83], [0.01, 7.15, 12.61], [2.87, 11.24, 12.61], [3.57, 7.15, 12.61], [0.7, 11.24, 12.61], [0.01, 10.22, 14.38], [2.87, 8.18, 14.38], [3.57, 10.22, 14.38], [0.7, 8.18, 14.38], [0.01, 7.15, 16.15], [2.87, 11.24, 16.15], [3.57, 7.15, 16.15], [0.7, 11.24, 16.15], [0.01, 10.22, 17.92], [2.87, 8.18, 17.92], [3.57, 10.22, 17.92], [0.7, 8.18, 17.92], [0.01, 7.15, 19.69], [2.87, 11.24, 19.69], [3.57, 7.15, 19.69], [0.7, 11.24, 19.69], [0.01, 10.22, 21.46], [2.87, 8.18, 21.46], [3.57, 10.22, 21.46], [0.7, 8.18, 21.46], [0.01, 7.15, 23.23], [2.87, 11.24, 23.23], [3.57, 7.15, 23.23], [0.7, 11.24, 23.23], [0.01, 10.23, 24.99], [2.86, 8.15, 25.0], [3.57, 10.19, 25.0], [0.69, 8.19, 25.0], [5.67, 7.2, 26.74], [2.9, 11.16, 26.76], [3.51, 7.11, 26.8], [0.74, 11.37, 26.72], [0.25, 10.6, 28.63], [2.8, 7.87, 28.69], [3.56, 10.12, 28.54], [0.69, 8.39, 28.37], [5.6, 16.15, 7.53], [2.74, 14.51, 7.53], [3.57, 16.39, 7.28], [0.71, 14.26, 7.28], [0.01, 13.26, 9.03], [2.87, 17.4, 9.03], [3.57, 13.3, 9.08], [0.71, 17.36, 9.08], [0.0, 16.34, 10.87], [2.87, 14.32, 10.87], [3.56, 16.36, 10.83], [0.7, 14.3, 10.83], [0.01, 13.29, 12.61], [2.87, 17.37, 12.61], [3.57, 13.29, 12.61], [0.7, 17.37, 12.61], [0.01, 16.35, 14.38], [2.87, 14.31, 14.38], [3.57, 16.35, 14.38], [0.7, 14.31, 14.38], [0.01, 13.29, 16.15], [2.87, 17.37, 16.15], [3.57, 13.29, 16.15], [0.7, 17.37, 16.15], [0.01, 16.35, 17.92], [2.87, 14.31, 17.92], [3.57, 16.35, 17.92], [0.7, 14.31, 17.92], [0.01, 13.29, 19.69], [2.87, 17.37, 19.69], [3.57, 13.29, 19.69], [0.7, 17.37, 19.69], [0.01, 16.35, 21.46], [2.87, 14.31, 21.46], [3.57, 16.35, 21.46], [0.7, 14.31, 21.46], [0.01, 13.29, 23.23], [2.87, 17.37, 23.23], [3.57, 13.29, 23.23], [0.7, 17.37, 23.23], [5.7, 16.36, 24.93], [2.84, 14.3, 24.93], [3.54, 16.33, 25.05], [0.68, 14.33, 25.05], [5.69, 13.37, 26.82], [2.83, 17.29, 26.82], [3.56, 13.22, 26.67], [0.7, 17.44, 26.67], [5.55, 16.44, 28.28], [2.69, 14.22, 28.28], [3.4, 16.16, 28.77], [0.54, 14.5, 28.76], [2.05, 11.53, 43.12], [2.04, 14.54, 43.12], [2.07, 8.43, 41.82], [3.48, 10.74, 40.69], [0.62, 10.73, 40.7], [2.05, 13.03, 39.84], [2.06, 7.01, 38.35], [2.03, 9.85, 38.35], [2.05, 13.03, 36.91], [0.62, 10.73, 35.96], [3.48, 10.73, 35.97], [2.06, 8.44, 35.06], [2.01, 11.63, 33.69], [1.95, 14.51, 33.54], [2.15, 8.48, 32.07], [3.7, 10.29, 30.34], [0.73, 10.74, 31.41], [2.43, 12.72, 30.54], [2.05, 2.33, 43.12], [2.04, 5.35, 43.12], [2.07, 17.63, 41.82], [3.48, 1.54, 40.69], [0.62, 1.53, 40.7], [2.05, 3.83, 39.84], [2.06, 16.2, 38.35], [2.03, 0.65, 38.35], [2.05, 3.83, 36.91], [0.62, 1.53, 35.96], [3.48, 1.53, 35.97], [2.06, 17.62, 34.99], [2.04, 2.39, 33.59], [2.17, 5.24, 33.62], [2.06, 17.66, 31.92], [3.59, 1.53, 31.41], [0.85, 1.96, 30.34], [2.67, 4.11, 30.23], [4.91, 16.13, 43.12], [4.9, 0.75, 43.12], [4.93, 13.03, 41.82], [0.62, 15.34, 40.69], [3.48, 15.33, 40.7], [4.91, 17.63, 39.84], [4.92, 11.61, 38.35], [4.9, 14.45, 38.35], [4.91, 17.63, 36.91], [3.48, 15.33, 35.96], [0.62, 15.33, 35.97], [4.92, 13.04, 34.99], [4.81, 16.15, 33.54], [4.87, 0.63, 33.69], [4.92, 13.01, 31.92], [0.76, 15.09, 30.74], [3.62, 15.57, 30.76], [5.29, 17.93, 30.55], [4.91, 6.93, 43.12], [4.9, 9.94, 43.12], [4.93, 3.83, 41.82], [0.62, 6.14, 40.69], [3.48, 6.13, 40.7], [4.91, 8.43, 39.84], [4.92, 2.41, 38.35], [4.9, 5.25, 38.35], [4.91, 8.43, 36.91], [3.48, 6.13, 35.96], [0.62, 6.13, 35.97], [4.93, 3.82, 35.06], [5.02, 7.03, 33.62], [4.9, 9.88, 33.58], [5.02, 3.79, 32.07], [0.86, 5.94, 31.3], [3.72, 6.32, 31.3], [5.53, 8.15, 30.23]], "relaxed_positions_A": [[5.6, 3.88, 7.53], [2.74, 2.25, 7.53], [3.57, 4.13, 7.28], [0.71, 2.0, 7.28], [0.01, 0.99, 9.03], [2.87, 5.14, 9.03], [3.57, 1.03, 9.08], [0.71, 5.1, 9.08], [0.0, 4.08, 10.87], [2.87, 2.05, 10.87], [3.56, 4.1, 10.83], [0.7, 2.03, 10.83], [0.01, 1.02, 12.61], [2.87, 5.11, 12.61], [3.57, 1.02, 12.61], [0.7, 5.11, 12.61], [0.01, 4.09, 14.38], [2.87, 2.04, 14.38], [3.57, 4.09, 14.38], [0.7, 2.04, 14.38], [0.01, 1.02, 16.15], [2.87, 5.11, 16.15], [3.57, 1.02, 16.15], [0.7, 5.11, 16.15], [0.01, 4.09, 17.92], [2.87, 2.04, 17.92], [3.57, 4.09, 17.92], [0.7, 2.04, 17.92], [0.01, 1.02, 19.69], [2.87, 5.11, 19.69], [3.57, 1.02, 19.69], [0.7, 5.11, 19.69], [0.01, 4.09, 21.46], [2.87, 2.04, 21.46], [3.57, 4.09, 21.46], [0.7, 2.04, 21.46], [0.01, 1.02, 23.23], [2.87, 5.11, 23.23], [3.57, 1.02, 23.23], [0.7, 5.11, 23.23], [5.72, 4.12, 25.02], [2.88, 2.03, 25.0], [3.55, 4.07, 25.0], [0.72, 2.08, 24.99], [0.06, 1.11, 26.75], [2.8, 5.05, 26.77], [3.63, 0.89, 26.71], [0.64, 5.16, 26.8], [5.63, 4.46, 28.72], [3.12, 1.67, 28.61], [3.54, 3.86, 28.4], [0.72, 2.16, 28.53], [5.6, 10.01, 7.53], [2.74, 8.38, 7.53], [3.57, 10.26, 7.28], [0.71, 8.13, 7.28], [0.01, 7.13, 9.03], [2.87, 11.27, 9.03], [3.57, 7.16, 9.08], [0.71, 11.23, 9.08], [0.0, 10.21, 10.87], [2.87, 8.19, 10.87], [3.56, 10.23, 10.83], [0.7, 8.16, 10.83], [0.01, 7.15, 12.61], [2.87, 11.24, 12.61], [3.57, 7.15, 12.61], [0.7, 11.24, 12.61], [0.01, 10.22, 14.38], [2.87, 8.18, 14.38], [3.57, 10.22, 14.38], [0.7, 8.18, 14.38], [0.01, 7.15, 16.15], [2.87, 11.24, 16.15], [3.57, 7.15, 16.15], [0.7, 11.24, 16.15], [0.01, 10.22, 17.92], [2.87, 8.18, 17.92], [3.57, 10.22, 17.92], [0.7, 8.18, 17.92], [0.01, 7.15, 19.69], [2.87, 11.24, 19.69], [3.57, 7.15, 19.69], [0.7, 11.24, 19.69], [0.01, 10.22, 21.46], [2.87, 8.18, 21.46], [3.57, 10.22, 21.46], [0.7, 8.18, 21.46], [0.01, 7.15, 23.23], [2.87, 11.24, 23.23], [3.57, 7.15, 23.23], [0.7, 11.24, 23.23], [0.02, 10.23, 25.0], [2.85, 8.14, 25.02], [3.58, 10.18, 24.99], [0.69, 8.19, 25.0], [5.66, 7.21, 26.77], [2.92, 11.16, 26.75], [3.5, 7.1, 26.8], [0.76, 11.37, 26.71], [0.26, 10.6, 28.62], [2.77, 7.8, 28.72], [3.58, 10.1, 28.53], [0.68, 8.4, 28.4], [5.6, 16.15, 7.53], [2.74, 14.51, 7.53], [3.57, 16.39, 7.28], [0.71, 14.26, 7.28], [0.01, 13.26, 9.03], [2.87, 17.4, 9.03], [3.57, 13.3, 9.08], [0.71, 17.36, 9.08], [0.0, 16.34, 10.87], [2.87, 14.32, 10.87], [3.56, 16.36, 10.83], [0.7, 14.3, 10.83], [0.01, 13.29, 12.61], [2.87, 17.37, 12.61], [3.57, 13.29, 12.61], [0.7, 17.37, 12.61], [0.01, 16.35, 14.38], [2.87, 14.31, 14.38], [3.57, 16.35, 14.38], [0.7, 14.31, 14.38], [0.01, 13.29, 16.15], [2.87, 17.37, 16.15], [3.57, 13.29, 16.15], [0.7, 17.37, 16.15], [0.01, 16.35, 17.92], [2.87, 14.31, 17.92], [3.57, 16.35, 17.92], [0.7, 14.31, 17.92], [0.01, 13.29, 19.69], [2.87, 17.37, 19.69], [3.57, 13.29, 19.69], [0.7, 17.37, 19.69], [0.01, 16.35, 21.46], [2.87, 14.31, 21.46], [3.57, 16.35, 21.46], [0.7, 14.31, 21.46], [0.01, 13.29, 23.23], [2.87, 17.37, 23.23], [3.57, 13.29, 23.23], [0.7, 17.37, 23.23], [5.72, 16.36, 24.94], [2.85, 14.3, 24.94], [3.56, 16.33, 25.04], [0.7, 14.34, 25.04], [5.73, 13.37, 26.82], [2.87, 17.29, 26.82], [3.59, 13.21, 26.67], [0.73, 17.45, 26.67], [5.62, 16.48, 28.31], [2.76, 14.18, 28.31], [3.47, 16.15, 28.74], [0.6, 14.51, 28.74], [1.99, 11.53, 43.2], [1.98, 14.54, 43.2], [2.0, 8.43, 41.9], [3.42, 10.74, 40.78], [0.56, 10.73, 40.78], [1.98, 13.03, 39.92], [2.0, 7.01, 38.43], [1.97, 9.85, 38.44], [1.99, 13.03, 37.0], [0.56, 10.73, 36.04], [3.42, 10.73, 36.05], [2.0, 8.45, 35.11], [1.97, 11.62, 33.77], [1.84, 14.5, 33.65], [2.12, 8.5, 32.09], [3.7, 10.23, 30.31], [0.66, 10.77, 31.43], [2.49, 12.7, 30.6], [1.99, 2.33, 43.2], [1.98, 5.35, 43.2], [2.0, 17.63, 41.9], [3.42, 1.54, 40.78], [0.56, 1.53, 40.78], [1.98, 3.83, 39.92], [2.0, 16.2, 38.43], [1.97, 0.65, 38.44], [1.99, 3.83, 37.0], [0.56, 1.54, 36.04], [3.42, 1.53, 36.05], [2.01, 17.61, 35.06], [2.02, 2.38, 33.68], [2.08, 5.23, 33.68], [2.08, 17.59, 31.97], [3.52, 1.5, 31.43], [0.84, 2.03, 30.31], [2.66, 4.12, 30.27], [4.85, 16.13, 43.2], [4.84, 0.75, 43.2], [4.86, 13.03, 41.9], [0.56, 15.34, 40.78], [3.42, 15.33, 40.78], [4.84, 17.63, 39.92], [4.86, 11.61, 38.43], [4.83, 14.45, 38.44], [4.85, 17.63, 37.0], [3.42, 15.33, 36.04], [0.56, 15.33, 36.05], [4.87, 13.05, 35.06], [4.7, 16.17, 33.65], [4.82, 0.64, 33.77], [4.94, 13.07, 31.97], [0.77, 15.02, 30.65], [3.63, 15.64, 30.65], [5.35, 17.96, 30.6], [4.85, 6.93, 43.2], [4.84, 9.95, 43.2], [4.86, 3.83, 41.9], [0.56, 6.14, 40.78], [3.42, 6.13, 40.78], [4.84, 8.43, 39.92], [4.86, 2.41, 38.43], [4.83, 5.25, 38.44], [4.85, 8.43, 37.0], [3.42, 6.13, 36.04], [0.56, 6.13, 36.05], [4.87, 3.82, 35.11], [4.95, 7.04, 33.68], [4.88, 9.88, 33.67], [4.98, 3.76, 32.09], [0.83, 5.92, 31.31], [3.69, 6.35, 31.31], [5.52, 8.14, 30.27]], "largest_force_eV_per_A": 0.055}, "notes_on_the_results": {"warnings": ["r²SCAN all but closes InN's gap, so its edges are less sure.", "The Fermi level has reached r²SCAN's own conduction band, whose carriers hold it back, so the barriers are less sure. The edges are read just behind the relaxed atoms.", "A negative barrier's size isn't reliable, since the edges were corrected after the charge had settled, and the k-mesh misses the band's extremum. It means that there is little or no barrier, and that the other is about the gap."]}, "run_times": ["structure search with the learned potential PET-MAD and D3 (228 atoms): 458 s on 16 vCPUs (AMD EPYC).", "r²SCAN+rVV10 potentials and edges of a bulk crystal in our DFT code (4 atoms): 4 s on 16 vCPUs (AMD EPYC).", "HSE06 band edges of a bulk crystal in our DFT code (4 atoms): 6 s on 16 vCPUs (AMD EPYC).", "r²SCAN+rVV10 relaxation of a slab in our DFT code, 5 runs (72 to 228 atoms): 222 to 2,665 s each on 16 vCPUs (Intel Xeon).", "r²SCAN+rVV10 single point of a slab in our DFT code, 2 runs (228 atoms): 372 to 423 s each on 60 vCPUs (AMD EPYC, Intel Xeon).", "r²SCAN+rVV10 single point of a slab in our DFT code, 3 runs (72 to 156 atoms): 78 to 386 s each on 16 vCPUs (Intel Xeon)."]}